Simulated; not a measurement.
{"formula": "Ba8P5Se", "space_group": "I-4", "property": "orbital make-up of the electronic states", "method": {"name": "r²SCAN+rVV10, with Löwdin's projections of the states", "program": "our DFT code", "known_error": "In our tests on 61 crystals, our DFT code and VASP agreed within 0.05 eV on a centre and 1 point on a share nine times in ten, but another choice of orbitals often changes a share by 10 to 60% of itself, and typically moves a centre by 0.1 eV, or by 0.3 for an early metal's d and 0.7 for a metal's p."}, "notes": ["Our DFT code projects the states on free atoms' orbitals, made orthogonal by Löwdin's method, and our own script averages over energy, so counts and shares are approximate.", "A shell's centre is the mean energy of the middle 80% of its filled states, over all its element's atoms, and its marks are the means around their 10% and 90% points. Its count includes its share of the bonds, so a formally empty shell has one too.", "Energies are from the Fermi level, and states are counted down to −17 eV. A shell may have gaps between its marks, so its centre is a mean and needn't be a level. Weight in a distant band can pull a mark far out, and the centre too.", "Densities of states are of both spins, and are converged to about 5%, except beside narrow peaks and in dips. Those at the Fermi level are averaged over about 0.1 eV, so beside a steep edge they take in its tail.", "The rest of the states lies in shells that aren't named, such as most elements' outer s, or in no orbital, as between the atoms. Most metals' empty p shells aren't projected on, so their neighbours' counts and shares take in part of that weight.", "The empty d shell of Ba is projected on for the shares, and not for the counts.", "The d shell of Ba is wide enough to take in part of the neighbours' states, so its weight at the Fermi level can be too high.", "These states are calculated without spin–orbit coupling, which would split Ba 5p and Se 4p."], "caution": "The crystal's structure or ground state is in some doubt; see the notes after the results.", "values": {"filled_shells": {"Ba 5p": {"electrons_per_atom": 6.0, "centre_eV": -12.82, "lower_mark_eV": -13.3, "upper_mark_eV": -12.3}, "P 3p": {"electrons_per_atom": 4.9, "centre_eV": -0.67, "lower_mark_eV": -1.4, "upper_mark_eV": -0.2}, "Se 4p": {"electrons_per_atom": 5.4, "centre_eV": -2.25, "lower_mark_eV": -2.4, "upper_mark_eV": -1.4}}, "states_at_the_fermi_level_per_eV_per_atom": 0.78, "mean_states_per_eV_per_atom_in_ranges_from_the_fermi_level": {"−1.5 to 0 eV": 1.37, "−0.3 to 0 eV": 1.41, "0 to 0.3 eV": 0.24, "0 to 1.5 eV": 0.047}, "shares_at_the_fermi_level_percent": {"P 3p": 77, "Ba 5d": 17, "Se 4p": 1, "the rest": 5}, "states_at_the_fermi_level_per_eV_per_atom_of_its_element": {"Ba 5d": 0.23, "P 3p": 1.68, "Se 4p": 0.11}}, "structure": {"cell": {"a": 9.759, "c": 9.722}, "sites": [["Ba", "8g", 0.0682, 0.3169, 0.941], ["Ba", "8g", 0.0719, 0.1765, 0.3069], ["P", "2a", 0, 0, 0], ["P", "8g", 0.1269, 0.2479, 0.6241], ["Se", "2c", 0, 0.5, 0.25]], "relaxed_in": "r²SCAN+rVV10", "starting_structure": "a guess, made by putting other elements into another crystal's structure, and relaxing or resizing it with learned potentials"}, "ground_state": {"method": "r²SCAN+rVV10", "program": "our DFT code", "energy_above_hull_meV_per_atom": 11, "magnetic_order": "ferromagnetic", "kind_of_order_is_decided_in_this_method": false}, "notes_on_the_results": {"notes": ["Within 1.5 eV of the Fermi level the density of states, per eV and atom and averaged over about 0.1 eV, is highest (1.76) at −0.70 eV. It stays above half of that from −1.43 to −0.03 eV. Unaveraged, it is under 0.002, as in a gap or a very light band, from about +0.28 to +1.68 eV.", "The remaining notes are on the crystal's structure and ground state.", "The magnetic order is undecided, since no order with opposed spins was tried. DFT often gives a metal weak moments that the real one lacks, so this one's may not be real.", "The ground state's Fermi level lies about 0.3 eV below a gap of about 1.4 eV, with 1 hole between them for every 14 atoms."]}, "run_times": {"this_property": ["Our DFT code, r²SCAN+rVV10 single point with density of states, 2 runs (14 atoms, 5×5×5 k-mesh, 10×10×10 k-mesh for the density of states, spin-polarised): 3.2 to 3.4 min each on 16 vCPUs (AMD EPYC).", "Of these, the runs added for the analysis of the shells (methods run: r²SCAN+rVV10) used 51 vCPU-minutes.", "Of these, the runs added for the analysis of the Fermi level (methods run: r²SCAN+rVV10) used 54 vCPU-minutes.", "A calculation may also rest on runs that weren't added for it."]}}